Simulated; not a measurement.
{"what": "One Ar atom of 35 eV hits fluorinated monoclinic HfO₂(-111), with 18.3 F per nm², along the normal, as an ion from a plasma would", "aimed_at": "point 1 of an evenly scattered sequence", "series": "Other records change one of the energy, the projectile, the angle, the aim and the surface.", "method": "Born–Oppenheimer dynamics on r²SCAN forces from plane-wave PAW DFT in VASP, at a cutoff of 400 eV, with the PAW files F_GW_new, Hf_sv_GW, O_GW_new and Ar_GW, the Γ point, Gaussian smearing of 0.08 eV and no dipole correction. Our script moved the atoms by velocity Verlet, with a varying time step. The slab was relaxed in r²SCAN, to forces of 0.04 eV/Å, and starts at rest, with no thermal or zero-point motion. The Ar arrives as a neutral atom with 35 eV far from the surface, and stands for an ion that has been neutralised on its way in. The atoms at the slab's back are on weak springs, with friction and a mass of at least 16 daltons, so that they take up the shock as a deep solid would. Atoms over 4.6 Å to the side of the first contact have a weaker friction, which takes up what would have spread sideways, unless the projectile has touched them or they're off their sites. Spin-polarised states are tried as atoms come loose. They're also tried every 70 steps while a bond is broken. If a trial's state is lower, and the atom or group that gains the moment is loose, that gets the difference back as motion, having been pulled back by too high a state. Otherwise the difference is lost. Whatever comes clear of the slab is taken out of the cell, and its energy is corrected for the rest of its way by calculating it and the slab apart. The run ends 60 fs after the last atom had 1 eV or was on its way out, or at a limit of time or steps. It goes on for up to 510 fs after the hardest collision while a halogen, or a projectile heavier than He, is driven in and most of the energy is potential, since it may then rebound. If a bond has changed, an atom other than H is over 2 Å from its place, or the slab has gained or lost an atom, it's then relaxed with its back held, which is a sudden quench.", "surface": "The slab was cut from the bulk crystal, with 3 trilayers, of which the lowest is held. Some of the top layer's O were each exchanged for two F, at places that were sought with the learned potential PET-MAD and ranked in r²SCAN+rVV10. That layer is an oxyfluoride, with about a quarter of the F below the surface. Its back has the same ending, which is held too. The cell is Hf₃₆O₄₈F₄₈, over 131 Å², and 10.8 Å thick. Here only 45 atoms count as its back, and the rest are free.", "known_errors": "This is one trajectory, and no yield or mean. The first collision changes smoothly with the aim and the energy, but what leaves and what damage stays can change wholly with a shift of a few tenths of an Å, as a real surface's vibrations would bring. The surface is undamaged, where one under a plasma is soon disordered. The electrons stay in their ground state, so an ion's neutralisation energy and any heating of the electrons are left out. Along the part of its path that lies no more than 1 Å outside the slab, Lindhard and Scharff's formula puts the projectile's loss to them at 2.8 eV (8% of its energy), which is only a rough guide for so slow an atom, and ignores the slab's gap, which should lessen it. The usual cells' sizes and frictions were tested with the learned potential NEP89 and a ZBL repulsion, on 780 impacts of Ar at 25 to 75 eV on 13 surfaces, against cells of about 800 to 1,500 atoms, which for the amorphous ones were wider but no deeper. The projectile's fate was the same in 97%, and the energy that it kept differed by a mean 0.4% of the impact's. Where either cell lost an atom off its top, both lost as many in about 70%. The counts of broken bonds differed by 28% of their mean. This sort of impact hasn't been checked against measurements.", "depths": "Depths count down from the host's top, which is the highest atom of its own elements in the slab at rest, outside any loose molecule, and are negative above that. Bonds are judged by distance.", "first_atoms_near_the_line_of_flight_in_r²SCAN": [{"atom": "F", "depth_Å": -0.96, "off_the_line_by_Å": 1.14, "bonded_to": "2 Hf", "its_shortest_bond_Å": 2.0, "Bader_charge_e": -0.71}, {"atom": "Hf", "depth_Å": 0.48, "off_the_line_by_Å": 1.3, "bonded_to": "3 O and 4 F", "its_shortest_bond_Å": 1.96, "Bader_charge_e": 2.69}, {"atom": "O", "depth_Å": 0.09, "off_the_line_by_Å": 1.92, "bonded_to": "3 Hf", "its_shortest_bond_Å": 1.96, "Bader_charge_e": -1.25}, {"atom": "F", "depth_Å": 1.08, "off_the_line_by_Å": 0.93, "bonded_to": "3 Hf", "its_shortest_bond_Å": 2.13, "Bader_charge_e": -0.78}], "outcome_in_r²SCAN": "The Ar is reflected, and keeps 4.75 eV (13.6% of its energy). Nothing else leaves within 275 fs. No bond is left broken or new.", "the_trajectory_in_r²SCAN": {"fs": 275, "steps": 115, "the_projectile's_greatest_depth_Å": 0.02, "its_closest_approaches_Å": {"F": 1.66, "Hf": 1.92, "O": 1.92}, "what_came_clear": [{"what": "Ar", "through": "the top", "clear_after_fs": 154, "kinetic_energy_far_away_eV": 4.75, "degrees_from_the_normal": 15, "turned_by_degrees": 165, "cost_of_the_rest_of_its_way_when_taken_out_eV": 0.03}], "greatest_kinetic_energy_of_one_of_the_slab's_atoms_eV": {"O": {"in_the_trajectory": 1.79, "from_a_head-on_collision_of_two_free_atoms": 28.59}, "Hf": {"in_the_trajectory": 1.85, "from_a_head-on_collision_of_two_free_atoms": 20.92}, "F": {"in_the_trajectory": 7.33, "from_a_head-on_collision_of_two_free_atoms": 30.58}}, "where_the_energy_is_at_the_end_eV": {"the_motion_of_all_that_left": 4.75, "the_motion_of_all_that_stayed": 9.27, "potential_energy": 13.19, "taken_up_by_friction": 8.23, "lost_by_the_total's_error": -0.45}, "some_steps": {"columns": ["fs", "the projectile's depth, Å", "its kinetic energy, eV", "its nearest atom, Å", "the slab's kinetic energy, eV", "the potential energy, eV"], "rows": [[1.0, -4.0, 35.02, "F 3.25", 0.0, -0.02], [6.0, -3.35, 34.91, "F 2.65", 0.0, 0.1], [11.0, -2.7, 33.7, "F 2.10", 0.03, 1.27], [16.3, -2.06, 28.04, "F 1.70", 1.1, 5.89], [18.5, -1.8, 24.77, "F 1.66", 2.98, 7.29], [22.2, -1.43, 21.25, "F 1.80", 6.84, 6.88], [29.0, -0.83, 14.3, "O 1.98", 6.34, 14.44], [39.8, -0.26, 6.37, "F 2.01", 13.71, 14.92], [78.3, -0.39, 3.1, "F 2.33", 11.65, 19.77], [107.6, -1.56, 4.55, "F 2.49", 11.95, 17.19], [121.3, -2.19, 4.79, "F 2.88", 12.73, 15.65], [148.2, -3.45, 4.8, "F 3.53", 11.95, 15.45], [188.7, null, null, null, 12.58, 13.28], [272.0, null, null, null, 9.35, 13.21]]}}, "the_hardest_collision": {"about": "The step with the greatest force on the projectile, before anything had left. Its potential energy counts from the slab at rest and the projectile far away, and is a single point in each method on r²SCAN's structures.", "fs": 18.5, "depth_Å": -1.8, "nearest_atom": "F", "distance_Å": 1.66, "r²SCAN_force_eV_per_Å": 21.6, "the_projectile's_kinetic_energy_eV": 24.77, "potential_energy_eV": {"r²SCAN": 7.29, "r²SCAN+rVV10": 7.1, "PBEsol": 6.86, "RPBE": 7.91}, "the_methods'_spread": "1.05 eV, which is 3% of the impact's energy"}, "starting_structure": {"about": "36 atoms at and beneath the first contact, relaxed in r²SCAN. All places are in Cartesian Å, with x and y from the aim, and z from the host's top. The line of flight crosses x = y = 0 at z = 3.78.", "cell": [[11.87, 0.0, 0.0], [-4.945, 11.033, 0.0], [0.0, 0.0, 24.8]], "r²SCAN_gap_on_these_k-points_eV": 5.22, "atoms": ["F -0.35 3.53 1.78", "F -1.01 -3.82 1.78", "F 1.84 -3.21 1.19", "F -3.76 0.47 1.19", "F 0.22 -1.12 0.96", "F 2.80 -0.61 0.89", "F -2.80 3.07 0.89", "F 1.07 1.84 0.64", "F -2.29 -2.15 0.33", "F 3.97 1.53 0.33", "Hf -0.69 3.01 0.00", "Hf -1.35 -4.34 0.00", "O -1.52 1.18 -0.09", "O 4.09 -2.50 -0.09", "Hf 1.99 -2.06 -0.30", "Hf -3.61 1.62 -0.29", "Hf -1.10 -0.69 -0.48", "F -0.04 -2.76 -0.73", "F 0.62 4.60 -0.72", "Hf 2.21 1.47 -0.98", "Hf -4.06 -2.20 -0.98", "F 0.90 -0.24 -1.08", "O -3.17 -0.35 -1.21", "O 3.09 3.33 -1.21", "O 3.35 -0.26 -1.43", "O -2.25 3.42 -1.43", "O 0.46 2.26 -1.71", "O -1.10 -1.10 -2.42", "O 1.71 -2.06 -2.73", "O 2.50 1.56 -3.08", "Hf -2.79 -0.16 -3.35", "O -1.51 1.39 -3.54", "Hf 2.99 -0.50 -3.55", "Hf 0.44 2.02 -3.77", "Hf -0.03 -2.00 -3.97", "O 0.94 -0.04 -4.25"]}, "run_times": ["r²SCAN relaxation in VASP (132 atoms): 1,731 s on 32 vCPUs (AMD EPYC).", "single points of a free atom or molecule in VASP, in several spin states (r²SCAN) (1 atoms): 32 s on 16 vCPUs (AMD EPYC).", "a leg of a r²SCAN trajectory in VASP, 2 runs (133 atoms): 2,865 to 7,334 s each on 32 vCPUs (AMD EPYC).", "single points in VASP (r²SCAN, r²SCAN+rVV10, PBEsol, RPBE), 2 runs (132 to 133 atoms): 383 to 464 s each on 32 vCPUs (AMD EPYC).", "single points of a free atom or molecule in VASP, in several spin states (r²SCAN, r²SCAN+rVV10, PBEsol, RPBE) (1 atoms): 54 s on 16 vCPUs (AMD EPYC).", "r²SCAN relaxation in VASP, after an impact (132 atoms): 3,800 s on 32 vCPUs (AMD EPYC).", "r²SCAN single point in VASP, with Bader's charges by critic2 (132 atoms): 262 s on 32 vCPUs (AMD EPYC)."]}